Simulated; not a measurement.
{"material": "P4₁2₁2 TeO₂(110) on R-3m YOF(0001)", "family": "junctions of semiconductors and insulators", "design": {"substrate": "YOF", "film": "TeO2", "fit": 1}, "method": "One abrupt interface between two stoichiometric slabs in vacuum, at 0 K, with the film strained to the substrate. Indices are on the axes of each space group's standard setting. Each crystal was relaxed beforehand in r²SCAN+rVV10 in VASP. The learned potential PET-MAD ranked its faces and endings, and with D3 chose the arrangement, and but for magnetic metals and some other magnets set the film's thinning and inner displacements and each slab's far face, which DFT holds as they are. r²SCAN+rVV10 in our DFT code (PAW, 480 eV, dipole correction) relaxed up to 6 Å on each side of the interface, and the same atoms of each slab alone, for up to three pairs of endings. The values are those of the pair with the highest work of separation less the cost of its two cuts, which is the potential's less what the bare slabs gain in DFT. Band edges are those of the unstrained bulk crystals in HSE06, plus any spin–orbit shift from r²SCAN in VASP, lined up by the atoms' potentials in each slab's middle, and followed to the interface along any field there.", "check_against_measurements": {"summary": "The valence offsets were compared with published measurements on 103 pairs, whatever face was measured, and the conduction offsets on 40, many of them derived from measured gaps. They were 0.91 and 0.93 eV off (root mean square). Half of the valence offsets were within 0.38 eV, but 19 missed by over 1 eV, and the worst by 3.9 eV. Sorted afterwards, those with a face that is said to be made neutral by a partly filled plane, or with a warning of a field, did no better than predicting no change, and those with a gap of over 6 eV were about 1.2 eV off. The work and the dipole are unchecked. About a fifth of the library was added after this comparison: most of its magnets, ordered alloys and semimetals, every crystal of over 24 atoms, and those with Pr, Nd or a noble gas.", "properties": {"valence offset": {"bar": "missed, with a mean error in a change of 0.92 eV, against a bar of 0.35 and 1.76 for predicting no change", "least_change_taken_as_resolved": "0.95 eV"}, "conduction offset": {"bar": "missed, with a mean error in a change of 0.70 eV, against a bar of 0.35 and 1.42 for predicting no change", "least_change_taken_as_resolved": "0.95 eV"}}}, "known_limit": "Our DFT code often warns that a k-mesh, which is shifted off Γ, lacks the crystal's symmetry. For 107 bulk crystals with that warning, the HSE06 gaps were within 0.1 eV of VASP's. Its effect on the slabs is untested.", "warnings": ["Nothing tests how far the two crystals would react in time, or whether this interface could be grown. Other faces, endings or oxygen contents can give very different values."], "caution": "Some of these results are doubtful; see the notes after them.", "substrate": {"formula": "YOF", "space_group": "R-3m", "lattice_lengths_A": [3.786, 3.786, 18.832], "face": "(0001)", "cells_in_the_ending": 1, "outer_planes_before_relaxing": "F, Y at 1.0 Å, O at 1.6 Å", "on_the_relaxed_bare_face": "each element's outermost atom lies at a depth of 0.0 Å for F, 1.1 Å for Y and 1.6 Å for O", "hse06_gap_eV": 6.66, "r2scan_rvv10_gap_without_spin_orbit_coupling_eV": 5.47, "spin_orbit_coupling_included": true, "bare_ionisation_energy_eV": 7.54, "bare_electron_affinity_eV": 0.88}, "film": {"formula": "TeO2", "space_group": "P4_12_12", "lattice_lengths_A": [4.776, 4.776, 7.6], "face": "(110)", "cells_in_the_ending": 1, "outer_planes_before_relaxing": "O, Te₂ at 0.5 Å, O at 0.8 Å, O₂ at 1.7 Å (the cut goes through a plane of TeO₂, and leaves it partly filled, with O)", "on_the_relaxed_bare_face": "each element's outermost atom lies at a depth of 0.0 Å for O and 0.8 Å for Te", "note": "The lattice lengths are the unstrained crystal's, and the bare levels the strained film's.", "hse06_gap_eV": 4.13, "r2scan_rvv10_gap_without_spin_orbit_coupling_eV": 3.46, "spin_orbit_coupling_included": true, "bare_ionisation_energy_eV": 6.65, "bare_electron_affinity_eV": 2.53}, "fit": "1 cell of TeO₂(110) on 4 of YOF(0001), with [1-10] along [10-10], in 49.7 Å² and 144 atoms; the film is strained by −0.4% and −2.9% in the plane and −0.4% along its normal", "values": {"valence_offset_eV": 0.53, "conduction_offset_eV": -2.0, "work_of_separation_J_per_m2": 0.45, "shortest_distance_across_A": 2.36, "interface_dipole_eV": -0.35, "alignment": "straddling (type I), with the lower conduction edge in TeO₂ and the higher valence edge in TeO₂"}, "standard_errors": {"work_of_separation_J_per_m2": 0.05, "valence_offset_eV": 0.19, "conduction_offset_eV": 0.19, "interface_dipole_eV": 0.03, "shortest_distance_across_A": 0.1}, "definitions": {"valence_offset_eV": "The film's valence edge less the substrate's.", "conduction_offset_eV": "The film's conduction edge less the substrate's.", "work_of_separation_J_per_m2": "The energy to part the interface into two relaxed slabs, with the film still strained.", "shortest_distance_across_A": "The shortest distance between an atom of the substrate and one of the film.", "interface_dipole_eV": "How far joining raises the film's levels against the substrate's, from where a common vacuum level puts them.", "standard_errors": "Rough allowances for tied endings, a field in a slab, charge in r²SCAN's bands or a semimetal's gap on the k-mesh. They aren't statistical, and leave out the method's own error."}, "search": ["the learned potential PET-MAD, with D3's dispersion, relaxed 32 placings of 2 pairs of endings, and has a work of separation of 0.49 J/m² for this one", "YOF ends, before relaxing and in one cell of its face, in F, Y at 1.0 Å, O at 1.6 Å", "TeO₂ ends, before relaxing and in one cell of its face, in O, Te₂ at 0.5 Å, O at 0.8 Å, O₂ at 1.7 Å (the cut goes through a plane of TeO₂, and leaves it partly filled, with O)", "TeO₂ is chiral, and the search may have laid it in either hand"], "other_endings": ["in the same DFT with TeO₂ ending in Te₂, O₂ at 0.4 Å, O₂ at 1.3 Å, O₂ at 2.0 Å (the cut goes through a plane of Te₄, and leaves it partly filled, with Te₂), which ranks 0.03 J/m² behind: valence offset +0.91 eV, conduction offset −1.63 eV, dipole −0.40 eV and work of separation 0.34 J/m², with a bare ionisation energy of 6.22 eV for TeO₂ and O–Y nearest across (its joined cell's furthest atom, of O, moved 1.33 Å; less sure, for a field in a slab, a rearranged joined cell and the start of a reaction or of mixing)", "another pair of endings ties with the first, in this ranking or in the potential's alone, so its values could have come first"], "bonding": "shortest distance across 2.36 Å (O–Y, the film's atom first); contacts within 1.17 times their covalent radii and 0.7 Å of both atoms' shortest: O–Y 2.0 per nm² at 2.36 Å", "structure": {"cell_A": [[0.0, 6.558, 0.0], [-7.572, 0.0, 0.0], [0.0, 0.0, 53.76]], "symbols": "F Y O O Y F F Y O O Y F F Y O O Y F F Y O O Y F F Y O O Y F F Y O O Y F F Y O O Y F F Y O O Y F F Y O O Y F F Y O O Y F F Y O O Y F F Y O O Y F O Te Te O O O O O O O Te Te Te Te O O O O O O O O Te Te Te Te O O O O O O O O Te Te Te Te O O O O O O O O Te Te Te Te O O O O O O O O Te Te Te Te O O O O O O O Te Te O", "substrate_atoms": 72, "positions_from_the_learned_potential_A": [[-1.89, 1.1, 6.6], [-3.79, 2.19, 7.66], [-3.78, 0.0, 8.23], [-3.79, 2.19, 9.92], [-5.68, 3.28, 10.48], [-1.89, 1.09, 11.54], [-1.89, 3.28, 12.9], [-1.89, 1.09, 13.94], [-3.79, 2.19, 14.5], [-1.89, 1.09, 16.21], [-3.79, 2.19, 16.77], [-3.79, 0.0, 17.82], [-3.79, 2.18, 19.21], [-5.7, 3.28, 20.25], [-1.88, 1.11, 20.81], [-1.87, 3.32, 22.58], [-1.9, 1.09, 23.01], [-3.75, 2.09, 24.18], [-3.78, 4.38, 6.6], [-5.68, 5.46, 7.66], [-5.68, 3.28, 8.23], [-5.68, 5.47, 9.92], [-0.0, 0.0, 10.48], [-3.79, 4.37, 11.54], [-3.79, 6.56, 12.9], [-3.79, 4.37, 13.94], [-5.68, 5.46, 14.5], [-3.79, 4.37, 16.21], [-5.68, 5.46, 16.77], [-5.68, 3.28, 17.82], [-5.67, 5.47, 19.21], [-0.0, 6.53, 20.25], [-3.78, 4.35, 20.81], [-3.81, 0.01, 22.43], [-3.79, 4.38, 23.04], [-5.54, 5.53, 24.19], [-5.68, 1.1, 6.6], [-7.57, 2.19, 7.66], [-7.57, 0.0, 8.23], [-7.57, 2.19, 9.92], [-1.89, 3.28, 10.48], [-5.68, 1.09, 11.54], [-5.68, 3.28, 12.9], [-5.68, 1.09, 13.94], [-7.57, 2.19, 14.5], [-5.68, 1.09, 16.21], [-7.57, 2.19, 16.77], [-7.57, 0.0, 17.82], [-0.0, 2.18, 19.19], [-1.87, 3.29, 20.25], [-5.71, 1.1, 20.81], [-5.68, 3.28, 22.56], [-5.69, 1.08, 23.04], [-0.02, 2.03, 24.16], [-7.57, 4.38, 6.6], [-1.89, 5.46, 7.66], [-1.89, 3.28, 8.23], [-1.89, 5.47, 9.92], [-3.79, 0.0, 10.48], [-7.57, 4.37, 11.54], [-0.0, 6.56, 12.9], [-7.57, 4.37, 13.94], [-1.89, 5.46, 14.5], [-0.0, 4.37, 16.21], [-1.89, 5.46, 16.77], [-1.89, 3.28, 17.82], [-1.9, 5.47, 19.22], [-3.8, 0.01, 20.22], [-7.56, 4.35, 20.81], [-0.0, 6.5, 22.52], [-7.53, 4.38, 23.2], [-2.12, 5.66, 24.19], [-4.58, 1.69, 47.16], [-5.23, 3.19, 46.4], [-7.51, 0.62, 46.3], [-7.08, 2.52, 46.12], [-6.28, 6.36, 45.18], [-1.45, 0.64, 45.22], [-2.13, 3.83, 44.37], [-4.96, 2.92, 44.51], [-4.24, 5.44, 43.71], [-3.25, 1.43, 43.33], [-3.53, 3.49, 43.24], [-5.57, 0.07, 43.11], [-1.81, 0.24, 43.14], [-7.48, 3.45, 42.98], [-0.37, 1.42, 42.76], [-7.01, 5.46, 42.66], [-6.07, 3.03, 41.75], [-1.32, 3.78, 41.75], [-2.18, 0.46, 41.04], [-5.02, 6.21, 41.13], [-4.14, 2.09, 40.17], [-3.15, 4.62, 40.16], [-3.65, 0.08, 39.89], [-5.54, 3.29, 39.72], [-1.76, 3.43, 39.72], [-7.43, 0.08, 39.59], [-0.31, 4.62, 39.35], [-6.98, 2.1, 39.36], [-6.01, 6.29, 38.4], [-1.29, 0.42, 38.4], [-2.22, 3.82, 37.7], [-5.07, 2.88, 37.7], [-4.14, 5.37, 36.81], [-3.15, 1.34, 36.8], [-3.65, 3.36, 36.52], [-5.54, 0.01, 36.36], [-1.76, 0.15, 36.36], [-7.43, 3.36, 36.23], [-0.31, 1.34, 35.99], [-6.98, 5.38, 35.99], [-6.01, 3.01, 35.04], [-1.29, 3.7, 35.04], [-2.22, 0.55, 34.34], [-5.07, 6.16, 34.33], [-4.14, 2.09, 33.44], [-3.15, 4.62, 33.44], [-3.65, 0.08, 33.16], [-5.54, 3.29, 33.0], [-1.76, 3.43, 33.0], [-7.43, 0.08, 32.87], [-0.31, 4.62, 32.63], [-6.98, 2.1, 32.63], [-5.97, 6.29, 31.72], [-1.23, 0.47, 31.6], [-2.25, 3.65, 30.97], [-5.05, 2.8, 30.99], [-4.15, 5.25, 30.21], [-3.17, 1.24, 29.88], [-3.69, 3.29, 29.75], [-5.52, 6.45, 29.63], [-1.7, 0.06, 29.59], [-7.26, 3.21, 29.51], [-0.34, 1.25, 29.04], [-6.97, 5.26, 29.42], [-5.84, 2.87, 28.4], [-1.12, 3.75, 28.21], [-2.21, 0.21, 27.45], [-4.98, 5.91, 27.68], [-3.11, 4.22, 26.35], [-3.61, 6.12, 26.42], [-1.37, 3.27, 26.37], [-0.21, 4.42, 25.58]], "relaxed_positions_A": [[-1.89, 1.1, 6.6], [-3.79, 2.19, 7.66], [-3.78, 0.0, 8.23], [-3.79, 2.19, 9.92], [-5.68, 3.28, 10.48], [-1.89, 1.09, 11.54], [-1.89, 3.28, 12.9], [-1.89, 1.09, 13.94], [-3.79, 2.19, 14.5], [-1.89, 1.09, 16.21], [-3.79, 2.19, 16.77], [-3.79, 0.0, 17.82], [-3.79, 2.18, 19.18], [-5.7, 3.28, 20.23], [-1.88, 1.11, 20.78], [-1.87, 3.32, 22.54], [-1.9, 1.09, 22.99], [-3.75, 2.11, 24.14], [-3.78, 4.38, 6.6], [-5.68, 5.46, 7.66], [-5.68, 3.28, 8.23], [-5.68, 5.47, 9.92], [-0.0, 0.0, 10.48], [-3.79, 4.37, 11.54], [-3.79, 6.56, 12.9], [-3.79, 4.37, 13.94], [-5.68, 5.46, 14.5], [-3.79, 4.37, 16.21], [-5.68, 5.46, 16.77], [-5.68, 3.28, 17.82], [-5.67, 5.47, 19.18], [-0.0, 6.53, 20.23], [-3.79, 4.36, 20.79], [-3.81, 0.02, 22.4], [-3.79, 4.39, 23.01], [-5.55, 5.53, 24.14], [-5.68, 1.1, 6.6], [-7.57, 2.19, 7.66], [-7.57, 0.0, 8.23], [-7.57, 2.19, 9.92], [-1.89, 3.28, 10.48], [-5.68, 1.09, 11.54], [-5.68, 3.28, 12.9], [-5.68, 1.09, 13.94], [-7.57, 2.19, 14.5], [-5.68, 1.09, 16.21], [-7.57, 2.19, 16.77], [-7.57, 0.0, 17.82], [-0.0, 2.18, 19.17], [-1.87, 3.3, 20.24], [-5.71, 1.1, 20.79], [-5.69, 3.28, 22.53], [-5.69, 1.08, 23.03], [-0.02, 2.02, 24.12], [-7.57, 4.38, 6.6], [-1.89, 5.46, 7.66], [-1.89, 3.28, 8.23], [-1.89, 5.47, 9.92], [-3.79, 0.0, 10.48], [-7.57, 4.37, 11.54], [0.0, 6.56, 12.9], [-7.57, 4.37, 13.94], [-1.89, 5.46, 14.5], [0.0, 4.37, 16.21], [-1.89, 5.46, 16.77], [-1.89, 3.28, 17.82], [-1.9, 5.47, 19.19], [-3.8, 0.01, 20.2], [-7.57, 4.36, 20.78], [-0.0, 6.5, 22.49], [-7.54, 4.38, 23.19], [-2.1, 5.65, 24.12], [-4.55, 1.68, 47.15], [-5.2, 3.18, 46.39], [-7.49, 0.61, 46.29], [-7.06, 2.51, 46.11], [-6.25, 6.35, 45.17], [-1.43, 0.63, 45.21], [-2.11, 3.82, 44.36], [-4.93, 2.91, 44.5], [-4.21, 5.43, 43.7], [-3.23, 1.42, 43.32], [-3.5, 3.48, 43.23], [-5.54, 0.06, 43.1], [-1.79, 0.23, 43.13], [-7.46, 3.44, 42.97], [-0.35, 1.41, 42.75], [-6.99, 5.45, 42.65], [-6.05, 3.02, 41.74], [-1.3, 3.77, 41.74], [-2.16, 0.45, 41.03], [-5.0, 6.2, 41.12], [-4.12, 2.08, 40.16], [-3.13, 4.61, 40.15], [-3.62, 0.07, 39.87], [-5.51, 3.28, 39.71], [-1.73, 3.42, 39.71], [-7.41, 0.07, 39.58], [-0.29, 4.61, 39.34], [-6.96, 2.09, 39.35], [-5.98, 6.28, 38.39], [-1.26, 0.41, 38.39], [-2.2, 3.81, 37.69], [-5.05, 2.87, 37.68], [-4.12, 5.36, 36.8], [-3.13, 1.33, 36.79], [-3.62, 3.35, 36.51], [-5.51, 0.0, 36.35], [-1.73, 0.14, 36.35], [-7.41, 3.35, 36.22], [-0.29, 1.33, 35.98], [-6.96, 5.37, 35.98], [-5.98, 3.0, 35.03], [-1.26, 3.69, 35.03], [-2.2, 0.54, 34.33], [-5.05, 6.15, 34.32], [-4.12, 2.08, 33.43], [-3.13, 4.61, 33.43], [-3.62, 0.07, 33.15], [-5.51, 3.28, 32.99], [-1.73, 3.42, 32.99], [-7.41, 0.07, 32.86], [-0.29, 4.61, 32.62], [-6.96, 2.09, 32.62], [-5.95, 6.29, 31.71], [-1.21, 0.45, 31.59], [-2.23, 3.67, 30.96], [-5.03, 2.82, 30.98], [-4.13, 5.26, 30.15], [-3.15, 1.25, 29.91], [-3.66, 3.29, 29.75], [-5.51, 6.44, 29.63], [-1.69, 0.08, 29.6], [-7.24, 3.22, 29.49], [-0.35, 1.26, 29.03], [-6.96, 5.27, 29.4], [-5.85, 2.88, 28.36], [-1.09, 3.78, 28.19], [-2.26, 0.26, 27.46], [-5.0, 5.95, 27.65], [-3.1, 4.24, 26.36], [-3.63, 6.12, 26.42], [-1.38, 3.27, 26.37], [-0.25, 4.4, 25.53]], "largest_force_eV_per_A": 0.103}, "notes_on_the_results": {"warnings": ["The slab of TeO₂ carries a field, by which its levels are put 0.18 eV lower at the interface than in its middle. The values are less sure for that.", "TeO₂'s bare levels, and so the dipole, are those of its partly filled plane, and may be far from a real surface's. So may the line-up, where the crystals hardly bond."]}, "run_times": ["structure search with the learned potential PET-MAD and D3 (144 atoms): 458 s on 16 vCPUs (Intel Xeon).", "r²SCAN+rVV10 potentials and edges of a bulk crystal in our DFT code, 2 runs (6 to 12 atoms): 5 to 11 s each on 16 vCPUs (AMD EPYC).", "HSE06 band edges of a bulk crystal in our DFT code, 2 runs (6 to 12 atoms): 9 to 10 s each on 16 vCPUs (AMD EPYC).", "r²SCAN+rVV10 relaxation of a slab in our DFT code, 5 runs (72 to 144 atoms): 38 to 1,166 s each on 16 vCPUs (AMD EPYC, Intel Xeon).", "r²SCAN+rVV10 single point of a slab in our DFT code, 5 runs (72 to 144 atoms): 17 to 183 s each on 16 vCPUs (AMD EPYC)."]}